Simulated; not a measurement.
{"material": "P4₂/mnm GeO₂(100) on I-43d Bi₄Si₃O₁₂(110)", "family": "junctions of semiconductors and insulators", "design": {"substrate": "Bi4Si3O12", "film": "GeO2", "fit": 1}, "method": "One abrupt interface between two stoichiometric slabs in vacuum, at 0 K, with the film strained to the substrate. Indices are on the axes of each space group's standard setting. Each crystal was relaxed beforehand in r²SCAN+rVV10 in VASP. The learned potential PET-MAD ranked its faces and endings, and with D3 chose the arrangement, and but for magnetic metals and some other magnets set the film's thinning and inner displacements and each slab's far face, which DFT holds as they are. r²SCAN+rVV10 in our DFT code (PAW, 480 eV, dipole correction) relaxed up to 6 Å on each side of the interface, and the same atoms of each slab alone, for up to three pairs of endings. The values are those of the pair with the highest work of separation less the cost of its two cuts, which is the potential's less what the bare slabs gain in DFT. Band edges are those of the unstrained bulk crystals in HSE06, plus any spin–orbit shift, lined up by the atoms' potentials in each slab's middle, and followed to the interface along any field there. The spin–orbit shifts of Bi₄Si₃O₁₂ are HSE06's own, on that build. They're how far the whole zone's edges move, against the mean potential, when the coupling is turned on. The spin–orbit shifts of GeO₂ are from r²SCAN in VASP.", "check_against_measurements": {"summary": "The valence offsets were compared with published measurements on 103 pairs, whatever face was measured, and the conduction offsets on 40, many of them derived from measured gaps. They were 0.91 and 0.93 eV off (root mean square). Half of the valence offsets were within 0.38 eV, but 19 missed by over 1 eV, and the worst by 3.9 eV. Sorted afterwards, those with a face that is said to be made neutral by a partly filled plane, or with a warning of a field, did no better than predicting no change, and those with a gap of over 6 eV were about 1.2 eV off. The work and the dipole are unchecked. About a fifth of the library was added after this comparison: most of its magnets, ordered alloys and semimetals, every crystal of over 24 atoms, and those with Pr, Nd or a noble gas.", "properties": {"valence offset": {"bar": "missed, with a mean error in a change of 0.92 eV, against a bar of 0.35 and 1.76 for predicting no change", "least_change_taken_as_resolved": "0.95 eV"}, "conduction offset": {"bar": "missed, with a mean error in a change of 0.70 eV, against a bar of 0.35 and 1.42 for predicting no change", "least_change_taken_as_resolved": "0.95 eV"}}}, "warnings": ["Only those faces of Bi₄Si₃O₁₂ that have small cells were tried, so it may have one of lower energy.", "Nothing tests how far the two crystals would react in time, or whether this interface could be grown. Other faces, endings or oxygen contents can give very different values."], "caution": "Some of these results are doubtful; see the notes after them.", "substrate": {"formula": "Bi4Si3O12", "space_group": "I-43d", "lattice_lengths_A": [10.239, 10.239, 10.239], "face": "(110)", "cells_in_the_ending": 1, "outer_planes_before_relaxing": "O, Bi at 0.6 Å, O at 1.1 Å, BiSiO₂ at 1.7 Å (the cut goes through a plane of Bi₂, and leaves it partly filled, with Bi)", "on_the_relaxed_bare_face": "each element's outermost atom lies at a depth of 0.0 Å for O, 0.7 Å for Bi and 1.3 Å for Si", "hse06_gap_eV": 4.69, "r2scan_rvv10_gap_without_spin_orbit_coupling_eV": 4.54, "spin_orbit_coupling_included": true, "bare_ionisation_energy_eV": 7.23, "bare_electron_affinity_eV": 2.54}, "film": {"formula": "GeO2", "space_group": "P4_2/mnm", "lattice_lengths_A": [4.4, 4.4, 2.875], "face": "(100)", "cells_in_the_ending": 1, "outer_planes_before_relaxing": "O, Ge at 0.9 Å, O at 1.7 Å, O at 2.2 Å", "on_the_relaxed_bare_face": "each element's outermost atom lies at a depth of 0.0 Å for O and 0.9 Å for Ge", "note": "The lattice lengths are the unstrained crystal's, and the bare levels the strained film's.", "hse06_gap_eV": 3.75, "r2scan_rvv10_gap_without_spin_orbit_coupling_eV": 2.51, "spin_orbit_coupling_included": true, "bare_ionisation_energy_eV": 9.4, "bare_electron_affinity_eV": 5.65}, "fit": "6 cells of GeO₂(100) on 1 of Bi₄Si₃O₁₂(110), with [001] along [1-1-1], in 74.1 Å² and 239 atoms; the film is strained by +2.8% and −5.0% in the plane and +1.3% along its normal", "values": {"valence_offset_eV": -1.05, "conduction_offset_eV": -1.99, "work_of_separation_J_per_m2": 0.78, "shortest_distance_across_A": 1.8, "interface_dipole_eV": 1.12, "alignment": "staggered (type II), with the lower conduction edge in GeO₂ and the higher valence edge in Bi₄Si₃O₁₂"}, "standard_errors": {}, "definitions": {"valence_offset_eV": "The film's valence edge less the substrate's.", "conduction_offset_eV": "The film's conduction edge less the substrate's.", "work_of_separation_J_per_m2": "The energy to part the interface into two relaxed slabs, with the film still strained.", "shortest_distance_across_A": "The shortest distance between an atom of the substrate and one of the film.", "interface_dipole_eV": "How far joining raises the film's levels against the substrate's, from where a common vacuum level puts them."}, "search": ["the learned potential PET-MAD, with D3's dispersion, relaxed 32 placings, and has a work of separation of 0.72 J/m² for this one", "Bi₄Si₃O₁₂ ends, before relaxing and in one cell of its face, in O, Bi at 0.6 Å, O at 1.1 Å, BiSiO₂ at 1.7 Å (the cut goes through a plane of Bi₂, and leaves it partly filled, with Bi)", "GeO₂ ends, before relaxing and in one cell of its face, in O, Ge at 0.9 Å, O at 1.7 Å, O at 2.2 Å"], "other_endings": [], "bonding": "shortest distance across 1.80 Å (Ge–O, the film's atom first); contacts within 1.17 times their covalent radii and 0.7 Å of both atoms' shortest: Ge–O 1.3 per nm² at 1.80 Å, O–Bi 1.3 per nm² at 2.29 Å", "structure": {"cell_A": [[8.867, 0.0, 0.0], [-2.956, 8.36, 0.0], [0.0, 0.0, 50.4]], "symbols": "O Bi O Si O O Bi O O Si O O Bi O O Si O O Bi Bi O O Si O O Bi O O Si O O Bi O O Si O O Bi Bi O O Si O O Bi O O Si O O Bi O O Si O O Bi Bi O O Si O O Bi O O Si O O Bi O O Si O O Bi Bi O O Si O O Bi O O Si O O Bi O O Si O Bi O O Ge O O Ge O O Ge O O Ge O O Ge O O Ge O O Ge O O Ge O O Ge O O Ge O O Ge O O Ge O O Ge O O Ge O O Ge O O Ge O O Ge O O Ge O O Ge O O Ge O O Ge O O Ge O O Ge O O Ge O O Ge O O Ge O O Ge O O Ge O O Ge O O Ge O O Ge O O Ge O O Ge O O Ge O O Ge O O Ge O O Ge O O Ge O O Ge O O Ge O O Ge O O Ge O O Ge O O Ge O O Ge O O Ge O O Ge O O Ge O", "substrate_atoms": 95, "positions_from_the_learned_potential_A": [[-1.24, 4.66, 6.52], [5.41, 4.82, 7.23], [4.1, 3.22, 7.48], [-0.74, 3.81, 7.79], [-0.19, 2.3, 7.66], [6.65, 3.7, 8.56], [0.67, 7.05, 8.14], [4.18, 0.7, 8.39], [4.49, 8.1, 8.63], [3.81, 2.23, 8.73], [0.28, 4.7, 8.74], [2.23, 2.37, 9.17], [0.36, 1.0, 9.18], [4.86, 5.55, 9.32], [2.39, 6.4, 9.16], [3.93, 6.91, 9.54], [-0.51, 7.37, 9.85], [4.6, 2.64, 10.12], [6.09, 4.13, 10.71], [1.61, 4.24, 10.42], [0.07, 2.56, 10.92], [3.82, 7.35, 11.1], [-0.73, 6.8, 11.37], [6.55, 6.5, 11.58], [0.09, 5.42, 11.61], [4.89, 0.67, 11.64], [6.56, 2.07, 11.91], [4.52, 4.6, 12.16], [-0.73, 2.07, 12.3], [-0.2, 7.9, 12.45], [-0.2, 0.61, 12.72], [4.91, 6.95, 12.93], [2.12, 4.02, 12.97], [3.86, 2.05, 13.0], [3.69, 3.66, 13.2], [2.76, 8.21, 13.51], [-0.57, 3.07, 13.59], [0.48, 4.92, 14.1], [1.96, 0.74, 14.1], [-2.05, 7.25, 14.62], [4.24, 4.03, 14.69], [2.22, 7.84, 15.01], [2.38, 6.23, 15.2], [0.64, 8.2, 15.23], [6.39, 2.77, 15.27], [-1.68, 4.79, 15.48], [1.28, 3.72, 15.75], [-2.22, 6.27, 15.91], [6.04, 0.36, 16.07], [5.08, 6.29, 16.34], [3.43, 4.86, 16.55], [1.6, 1.25, 16.59], [8.03, 2.23, 16.62], [0.74, 2.61, 16.82], [5.34, 3.25, 17.13], [-1.35, 6.75, 17.21], [3.0, 0.0, 17.72], [7.43, 0.0, 17.72], [3.08, 6.75, 18.24], [0.91, 3.25, 18.31], [5.17, 2.61, 18.63], [3.6, 2.23, 18.82], [6.04, 1.25, 18.85], [-1.0, 4.86, 18.89], [0.64, 6.29, 19.1], [1.62, 0.33, 19.4], [2.2, 6.29, 19.54], [5.7, 3.79, 19.62], [2.74, 4.82, 19.98], [1.99, 2.74, 20.2], [5.09, 8.16, 20.28], [-2.04, 6.19, 20.25], [-2.2, 7.8, 20.48], [-0.19, 3.89, 20.66], [2.32, 7.27, 20.87], [6.46, 0.82, 21.51], [4.9, 4.93, 21.27], [3.99, 3.01, 21.7], [-1.66, 8.15, 21.97], [-0.69, 3.75, 22.19], [-0.53, 2.15, 22.59], [6.54, 3.88, 22.32], [0.91, 6.84, 22.66], [4.49, 0.76, 22.96], [4.35, 8.15, 23.22], [3.76, 2.22, 23.14], [0.02, 4.81, 23.15], [2.16, 2.15, 23.27], [0.64, 0.79, 23.74], [5.24, 5.79, 23.73], [2.63, 6.17, 23.57], [4.0, 6.82, 24.12], [4.37, 3.1, 24.37], [6.15, 4.11, 24.61], [4.01, 7.18, 25.7], [3.96, 7.51, 43.88], [2.48, 8.05, 42.93], [6.91, 0.76, 42.16], [2.48, 6.96, 41.47], [3.96, 6.04, 40.68], [5.43, 1.0, 39.86], [3.96, 7.27, 39.28], [2.48, 8.13, 38.46], [6.91, 0.61, 37.61], [2.47, 6.88, 37.07], [3.96, 6.04, 36.23], [5.44, 1.02, 35.38], [3.96, 7.29, 34.84], [2.48, 8.13, 34.0], [6.91, 0.61, 33.16], [2.47, 6.88, 32.62], [3.96, 6.04, 31.77], [5.43, 1.0, 30.92], [3.96, 7.26, 30.34], [2.47, 8.11, 29.53], [6.93, 0.63, 28.71], [2.42, 7.01, 28.04], [3.86, 6.05, 27.1], [5.49, 1.31, 26.31], [6.91, 3.33, 43.88], [5.44, 3.87, 42.93], [6.91, 4.94, 42.16], [5.43, 2.78, 41.47], [6.91, 1.86, 40.68], [5.43, 5.18, 39.86], [6.91, 3.09, 39.28], [5.44, 3.95, 38.46], [6.91, 4.79, 37.61], [5.43, 2.7, 37.07], [6.91, 1.86, 36.23], [5.44, 5.2, 35.38], [6.92, 3.11, 34.84], [5.44, 3.95, 34.0], [6.91, 4.79, 33.16], [5.43, 2.7, 32.62], [6.91, 1.86, 31.77], [5.43, 5.19, 30.94], [6.89, 3.09, 30.38], [5.4, 3.98, 29.53], [6.93, 4.85, 28.82], [5.45, 2.82, 28.09], [6.94, 1.78, 27.33], [5.5, 5.18, 26.5], [1.0, 7.51, 43.88], [-0.48, 8.05, 42.93], [3.96, 0.76, 42.16], [-0.48, 6.96, 41.47], [1.0, 6.04, 40.68], [2.48, 1.0, 39.86], [1.0, 7.27, 39.28], [-0.48, 8.13, 38.46], [3.95, 0.61, 37.61], [-0.48, 6.88, 37.07], [1.0, 6.04, 36.23], [2.48, 1.02, 35.38], [1.0, 7.29, 34.84], [-0.48, 8.13, 34.0], [3.95, 0.61, 33.16], [-0.48, 6.88, 32.62], [1.0, 6.04, 31.77], [2.48, 1.0, 30.94], [1.0, 7.27, 30.36], [-0.46, 8.15, 29.55], [3.96, 0.69, 28.72], [-0.47, 7.02, 28.09], [0.95, 5.91, 27.33], [2.48, 1.24, 26.33], [3.96, 3.33, 43.88], [2.48, 3.87, 42.93], [3.96, 4.94, 42.16], [2.48, 2.78, 41.47], [3.96, 1.86, 40.68], [2.48, 5.18, 39.86], [3.96, 3.09, 39.28], [2.48, 3.95, 38.46], [3.95, 4.79, 37.61], [2.47, 2.7, 37.07], [3.96, 1.86, 36.23], [2.48, 5.2, 35.38], [3.96, 3.11, 34.84], [2.48, 3.95, 34.0], [3.95, 4.79, 33.16], [2.47, 2.7, 32.62], [3.96, 1.86, 31.77], [2.48, 5.2, 30.94], [3.95, 3.11, 30.35], [2.5, 4.0, 29.52], [3.94, 4.91, 28.69], [2.48, 2.84, 28.06], [3.98, 1.79, 27.28], [2.32, 5.23, 26.42], [-1.95, 7.51, 43.88], [5.44, 8.05, 42.93], [1.0, 0.76, 42.16], [5.43, 6.96, 41.47], [-1.95, 6.04, 40.68], [8.39, 1.0, 39.86], [-1.96, 7.27, 39.28], [5.44, 8.13, 38.46], [1.0, 0.61, 37.61], [5.43, 6.88, 37.07], [-1.95, 6.04, 36.23], [8.39, 1.02, 35.38], [-1.95, 7.29, 34.84], [5.44, 8.13, 34.0], [1.0, 0.61, 33.16], [5.43, 6.88, 32.62], [-1.95, 6.04, 31.77], [8.39, 1.0, 30.93], [-1.95, 7.27, 30.36], [5.44, 8.11, 29.54], [1.01, 0.68, 28.74], [5.48, 7.01, 28.03], [-1.97, 5.97, 27.43], [-0.42, 1.39, 26.29], [1.0, 3.33, 43.88], [-0.48, 3.87, 42.93], [1.0, 4.94, 42.16], [-0.48, 2.78, 41.47], [1.0, 1.86, 40.68], [-0.48, 5.18, 39.86], [1.0, 3.09, 39.28], [-0.48, 3.95, 38.46], [1.0, 4.79, 37.61], [-0.48, 2.7, 37.07], [1.0, 1.86, 36.23], [-0.47, 5.2, 35.38], [1.0, 3.11, 34.84], [-0.48, 3.95, 34.0], [1.0, 4.79, 33.16], [-0.48, 2.7, 32.62], [1.0, 1.86, 31.77], [-0.48, 5.18, 30.97], [1.02, 3.09, 30.37], [-0.48, 3.92, 29.61], [0.96, 4.85, 28.79], [-0.48, 2.83, 28.11], [1.04, 1.83, 27.35], [-0.57, 5.45, 26.36]], "relaxed_positions_A": [[-1.24, 4.66, 6.52], [5.41, 4.82, 7.23], [4.1, 3.22, 7.48], [-0.74, 3.81, 7.79], [-0.19, 2.3, 7.66], [6.65, 3.7, 8.56], [0.67, 7.05, 8.14], [4.18, 0.7, 8.39], [4.49, 8.1, 8.63], [3.81, 2.23, 8.73], [0.28, 4.7, 8.74], [2.23, 2.37, 9.17], [0.36, 1.0, 9.18], [4.86, 5.55, 9.32], [2.39, 6.4, 9.16], [3.93, 6.91, 9.54], [-0.51, 7.37, 9.85], [4.6, 2.64, 10.12], [6.09, 4.13, 10.71], [1.61, 4.24, 10.42], [0.07, 2.56, 10.92], [3.82, 7.35, 11.1], [-0.73, 6.8, 11.37], [6.55, 6.5, 11.58], [0.09, 5.42, 11.61], [4.89, 0.67, 11.64], [6.56, 2.07, 11.91], [4.52, 4.6, 12.16], [-0.73, 2.07, 12.3], [-0.2, 7.9, 12.45], [-0.2, 0.61, 12.72], [4.91, 6.95, 12.93], [2.12, 4.02, 12.97], [3.86, 2.05, 13.0], [3.69, 3.66, 13.2], [2.76, 8.21, 13.51], [-0.57, 3.07, 13.59], [0.48, 4.92, 14.1], [1.96, 0.74, 14.1], [-2.05, 7.25, 14.62], [4.24, 4.03, 14.69], [2.22, 7.84, 15.01], [2.38, 6.23, 15.2], [0.64, 8.2, 15.23], [6.39, 2.77, 15.27], [-1.68, 4.79, 15.48], [1.28, 3.72, 15.75], [-2.22, 6.27, 15.91], [6.04, 0.36, 16.07], [5.08, 6.29, 16.34], [3.43, 4.86, 16.55], [1.6, 1.25, 16.59], [8.03, 2.23, 16.62], [0.74, 2.61, 16.82], [5.34, 3.25, 17.13], [-1.35, 6.75, 17.21], [3.0, 0.0, 17.72], [7.43, 0.0, 17.72], [3.08, 6.75, 18.24], [0.91, 3.25, 18.31], [5.17, 2.61, 18.63], [3.6, 2.23, 18.82], [6.04, 1.25, 18.85], [-1.0, 4.86, 18.89], [0.64, 6.29, 19.1], [1.6, 0.33, 19.39], [2.21, 6.28, 19.53], [5.71, 3.77, 19.63], [2.74, 4.81, 19.99], [1.97, 2.74, 20.18], [5.08, 8.17, 20.31], [-2.04, 6.2, 20.25], [-2.2, 7.8, 20.48], [-0.19, 3.91, 20.67], [2.34, 7.27, 20.85], [6.46, 0.82, 21.47], [4.87, 4.92, 21.25], [3.98, 3.0, 21.72], [-1.64, 8.15, 21.96], [-0.69, 3.77, 22.21], [-0.53, 2.17, 22.6], [6.53, 3.88, 22.32], [0.89, 6.87, 22.6], [4.45, 0.74, 22.96], [4.34, 8.17, 23.22], [3.74, 2.21, 23.15], [-0.01, 4.84, 23.17], [2.15, 2.17, 23.31], [0.64, 0.78, 23.71], [5.2, 5.79, 23.74], [2.59, 6.21, 23.58], [3.98, 6.84, 24.1], [4.38, 3.05, 24.4], [6.15, 4.11, 24.57], [4.01, 7.2, 25.69], [3.96, 7.52, 43.85], [2.48, 8.05, 42.9], [6.92, 0.76, 42.13], [2.48, 6.96, 41.45], [3.96, 6.05, 40.65], [5.44, 1.01, 39.83], [3.96, 7.28, 39.25], [2.48, 8.14, 38.43], [6.91, 0.62, 37.58], [2.48, 6.89, 37.05], [3.96, 6.05, 36.2], [5.44, 1.03, 35.36], [3.96, 7.3, 34.82], [2.48, 8.14, 33.97], [6.91, 0.62, 33.13], [2.48, 6.89, 32.59], [3.96, 6.05, 31.74], [5.44, 1.01, 30.9], [3.96, 7.27, 30.32], [2.48, 8.12, 29.49], [6.94, 0.64, 28.69], [2.43, 7.01, 28.02], [3.87, 6.06, 27.07], [5.49, 1.28, 26.3], [6.92, 3.34, 43.85], [5.44, 3.87, 42.9], [6.92, 4.94, 42.13], [5.44, 2.78, 41.45], [6.92, 1.87, 40.65], [5.44, 5.19, 39.83], [6.92, 3.1, 39.25], [5.44, 3.96, 38.43], [6.91, 4.8, 37.58], [5.43, 2.71, 37.05], [6.92, 1.87, 36.2], [5.44, 5.21, 35.36], [6.92, 3.12, 34.82], [5.44, 3.96, 33.97], [6.91, 4.8, 33.13], [5.43, 2.71, 32.59], [6.92, 1.87, 31.74], [5.43, 5.19, 30.92], [6.89, 3.09, 30.35], [5.4, 3.99, 29.49], [6.93, 4.87, 28.8], [5.45, 2.82, 28.06], [6.95, 1.77, 27.3], [5.51, 5.2, 26.48], [1.01, 7.52, 43.85], [-0.47, 8.05, 42.9], [3.96, 0.76, 42.13], [-0.47, 6.96, 41.45], [1.01, 6.05, 40.65], [2.48, 1.01, 39.83], [1.0, 7.28, 39.25], [-0.47, 8.14, 38.43], [3.96, 0.62, 37.58], [-0.48, 6.89, 37.05], [1.01, 6.05, 36.2], [2.49, 1.03, 35.36], [1.01, 7.3, 34.82], [-0.47, 8.14, 33.97], [3.96, 0.62, 33.13], [-0.48, 6.89, 32.59], [1.01, 6.05, 31.74], [2.49, 1.01, 30.93], [1.01, 7.28, 30.34], [-0.46, 8.15, 29.53], [3.96, 0.7, 28.7], [-0.47, 7.02, 28.08], [0.96, 5.92, 27.31], [2.49, 1.22, 26.32], [3.96, 3.34, 43.85], [2.48, 3.87, 42.9], [3.96, 4.94, 42.13], [2.48, 2.78, 41.45], [3.96, 1.87, 40.65], [2.48, 5.19, 39.83], [3.96, 3.1, 39.25], [2.48, 3.96, 38.43], [3.96, 4.8, 37.58], [2.48, 2.71, 37.05], [3.96, 1.87, 36.2], [2.49, 5.21, 35.36], [3.96, 3.12, 34.82], [2.48, 3.96, 33.97], [3.96, 4.8, 33.13], [2.48, 2.71, 32.59], [3.96, 1.87, 31.74], [2.48, 5.2, 30.92], [3.95, 3.1, 30.33], [2.5, 4.0, 29.49], [3.95, 4.92, 28.68], [2.49, 2.84, 28.04], [3.99, 1.79, 27.24], [2.34, 5.22, 26.42], [-1.95, 7.52, 43.85], [5.44, 8.05, 42.9], [1.0, 0.76, 42.13], [5.44, 6.96, 41.45], [-1.95, 6.05, 40.65], [8.39, 1.01, 39.83], [-1.95, 7.28, 39.25], [5.44, 8.14, 38.43], [1.0, 0.62, 37.58], [5.43, 6.89, 37.05], [-1.95, 6.05, 36.2], [8.4, 1.03, 35.36], [-1.95, 7.3, 34.82], [5.44, 8.14, 33.97], [1.0, 0.62, 33.13], [5.43, 6.89, 32.59], [-1.95, 6.05, 31.74], [8.39, 1.0, 30.91], [-1.94, 7.27, 30.34], [5.45, 8.11, 29.51], [1.02, 0.69, 28.72], [5.48, 7.02, 28.02], [-1.96, 5.98, 27.41], [-0.4, 1.37, 26.26], [1.01, 3.34, 43.85], [-0.47, 3.87, 42.9], [1.0, 4.94, 42.13], [-0.47, 2.78, 41.45], [1.01, 1.87, 40.65], [-0.47, 5.19, 39.83], [1.0, 3.1, 39.25], [-0.47, 3.96, 38.43], [1.0, 4.8, 37.58], [-0.48, 2.71, 37.05], [1.01, 1.87, 36.2], [-0.47, 5.21, 35.36], [1.01, 3.12, 34.82], [-0.47, 3.96, 33.97], [1.0, 4.8, 33.13], [-0.48, 2.71, 32.59], [1.01, 1.87, 31.74], [-0.47, 5.18, 30.95], [1.02, 3.1, 30.35], [-0.48, 3.93, 29.58], [0.96, 4.85, 28.77], [-0.47, 2.83, 28.09], [1.05, 1.82, 27.32], [-0.56, 5.45, 26.35]], "largest_force_eV_per_A": 0.202}, "notes_on_the_results": {"warnings": ["Bi₄Si₃O₁₂'s bare levels, and so the dipole, are those of its partly filled plane, and may be far from a real surface's. So may the line-up, where the crystals hardly bond.", "Alone, the slab of Bi₄Si₃O₁₂ has rearranged, moving an atom of O by 1.2 Å. Its bare levels are that slab's, and the work is measured against it.", "The comparison with measurements had no search of the whole zone, and took every spin–orbit shift from r²SCAN, so it doesn't test how the edges of Bi₄Si₃O₁₂ are found here."]}, "run_times": ["structure search with the learned potential PET-MAD and D3 (239 atoms): 1,156 s on 16 vCPUs (AMD EPYC).", "r²SCAN+rVV10 potentials and edges of a bulk crystal in our DFT code, 2 runs (6 to 38 atoms): 4 to 25 s each on 16 vCPUs (AMD EPYC).", "HSE06 band edges of a bulk crystal in our DFT code (38 atoms): 42 s on 60 vCPUs (AMD EPYC).", "HSE06 band edges of a bulk crystal in our DFT code (6 atoms): 5 s on 16 vCPUs (AMD EPYC).", "r²SCAN+rVV10 relaxation of a slab in our DFT code, 3 runs (95 to 239 atoms): 142 to 1,855 s each on 16 vCPUs (AMD EPYC).", "r²SCAN+rVV10 single point of a slab in our DFT code (239 atoms): 305 s on 60 vCPUs (Intel Xeon).", "r²SCAN+rVV10 single point of a slab in our DFT code, 2 runs (95 to 144 atoms): 105 to 257 s each on 16 vCPUs (AMD EPYC).", "HSE06 band edges of Bi₄Si₃O₁₂, at listed points and over the zone, in our DFT code (38 atoms): 83 s on 16 vCPUs (Intel Xeon).", "HSE06 band edges of Bi₄Si₃O₁₂ over the zone, without and with spin–orbit coupling, each started from r²SCAN, in our DFT code (38 atoms): 3,776 s on 16 vCPUs (Intel Xeon).", "HSE06 band edges of GeO₂, at listed points and over the zone, in our DFT code (6 atoms): 7 s on 16 vCPUs (AMD EPYC)."]}